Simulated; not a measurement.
{"material": "P6₃/mmc BN(0001) on P2₁/c LaVO₄(011)", "family": "junctions of semiconductors and insulators", "design": {"substrate": "LaVO4", "film": "BN", "fit": 1}, "method": "One abrupt interface between two stoichiometric slabs in vacuum, at 0 K, with the film strained to the substrate. Indices are on the axes of each space group's standard setting. Each crystal was relaxed beforehand in r²SCAN+rVV10 in VASP. The learned potential PET-MAD ranked its faces and endings, and with D3 chose the arrangement, and but for magnetic metals and some other magnets set the film's thinning and inner displacements and each slab's far face, which DFT holds as they are. r²SCAN+rVV10 in our DFT code (PAW, 480 eV, dipole correction) relaxed up to 6 Å on each side of the interface, and the same atoms of each slab alone, for up to three pairs of endings. The values are those of the pair with the highest work of separation less the cost of its two cuts, which is the potential's less what the bare slabs gain in DFT. Band edges are those of the unstrained bulk crystals in HSE06, plus any spin–orbit shift from r²SCAN in VASP, lined up by the atoms' potentials in each slab's middle, and followed to the interface along any field there.", "check_against_measurements": {"summary": "The valence offsets were compared with published measurements on 103 pairs, whatever face was measured, and the conduction offsets on 40, many of them derived from measured gaps. They were 0.91 and 0.93 eV off (root mean square). Half of the valence offsets were within 0.38 eV, but 19 missed by over 1 eV, and the worst by 3.9 eV. Sorted afterwards, those with a face that is said to be made neutral by a partly filled plane, or with a warning of a field, did no better than predicting no change, and those with a gap of over 6 eV were about 1.2 eV off. The work and the dipole are unchecked. About a fifth of the library was added after this comparison: most of its magnets, ordered alloys and semimetals, every crystal of over 24 atoms, and those with Pr, Nd or a noble gas.", "properties": {"valence offset": {"bar": "missed, with a mean error in a change of 0.92 eV, against a bar of 0.35 and 1.76 for predicting no change", "least_change_taken_as_resolved": "0.95 eV"}, "conduction offset": {"bar": "missed, with a mean error in a change of 0.70 eV, against a bar of 0.35 and 1.42 for predicting no change", "least_change_taken_as_resolved": "0.95 eV"}}}, "warnings": ["Nothing tests how far the two crystals would react in time, or whether this interface could be grown. Other faces, endings or oxygen contents can give very different values."], "substrate": {"formula": "LaVO4", "space_group": "P2_1/c", "lattice_lengths_A": [6.707, 7.258, 8.361], "face": "(011)", "cells_in_the_ending": 1, "outer_planes_before_relaxing": "O, O at 0.7 Å, LaV at 1.1 Å, O₃ at 1.8 Å", "on_the_relaxed_bare_face": "each element's outermost atom lies at a depth of 0.0 Å for O, 1.1 Å for V and 1.2 Å for La", "hse06_gap_eV": 5.12, "r2scan_rvv10_gap_without_spin_orbit_coupling_eV": 3.9, "spin_orbit_coupling_included": true, "bare_ionisation_energy_eV": 8.2, "bare_electron_affinity_eV": 3.08}, "film": {"formula": "BN", "space_group": "P6_3/mmc", "lattice_lengths_A": [2.502, 2.502, 6.471], "face": "(0001)", "cells_in_the_ending": 1, "outer_planes_before_relaxing": "BN, BN at 3.2 Å", "on_the_relaxed_bare_face": "each element's outermost atom lies at a depth of 0.0 Å for N and 0.0 Å for B", "note": "The lattice lengths are the unstrained crystal's, and the bare levels the strained film's.", "hse06_gap_eV": 5.52, "r2scan_rvv10_gap_without_spin_orbit_coupling_eV": 4.72, "spin_orbit_coupling_included": false, "bare_ionisation_energy_eV": 6.78, "bare_electron_affinity_eV": 1.27}, "fit": "12 cells of BN(0001) on 1 of LaVO₄(011), with [5-4-10] along [100], in 66.6 Å² and 240 atoms; the film is strained by +1.7% and +0.6% in the plane and +0.6% along its normal", "values": {"valence_offset_eV": 1.2, "conduction_offset_eV": 1.6, "work_of_separation_J_per_m2": 0.23, "shortest_distance_across_A": 2.53, "interface_dipole_eV": -0.22, "alignment": "staggered (type II), with the lower conduction edge in LaVO₄ and the higher valence edge in BN"}, "standard_errors": {}, "definitions": {"valence_offset_eV": "The film's valence edge less the substrate's.", "conduction_offset_eV": "The film's conduction edge less the substrate's.", "work_of_separation_J_per_m2": "The energy to part the interface into two relaxed slabs, with the film still strained.", "shortest_distance_across_A": "The shortest distance between an atom of the substrate and one of the film.", "interface_dipole_eV": "How far joining raises the film's levels against the substrate's, from where a common vacuum level puts them."}, "search": ["the learned potential PET-MAD, with D3's dispersion, relaxed 32 placings, and has a work of separation of 0.22 J/m² for this one", "LaVO₄ ends, before relaxing and in one cell of its face, in O, O at 0.7 Å, LaV at 1.1 Å, O₃ at 1.8 Å", "BN ends, before relaxing and in one cell of its face, in BN, BN at 3.2 Å"], "other_endings": [], "bonding": "shortest distance across 2.53 Å (B–O, the film's atom first); contacts within 1.17 times their covalent radii and 0.7 Å of both atoms' shortest: none", "structure": {"cell_A": [[6.707, 0.0, 0.0], [-1.813, 9.931, 0.0], [0.0, 0.0, 53.76]], "symbols": "O O La V O O O O O O La V V La O O O O O O V La O O O O La V O O O O O O La V V La O O O O O O V La O O O O La V O O O O O O La V V La O O O O O O V La O O O O La V O O O O O O La V V La O O O O O O V La O O B N B N B N B N B N B N B N B N B N B N B N B N B N B N B N B N B N B N B N B N B N B N B N B N B N B N B N B N B N B N B N B N B N B N B N B N B N B N B N B N B N B N B N B N B N B N B N B N B N B N B N B N B N B N B N B N B N B N B N B N B N B N B N B N B N B N B N B N B N B N B N B N", "substrate_atoms": 96, "positions_from_the_learned_potential_A": [[0.64, 1.72, 7.0], [2.99, 0.13, 7.75], [5.26, 1.49, 8.23], [1.87, 1.36, 8.12], [-1.02, 7.63, 8.6], [2.96, 2.65, 8.55], [5.48, 3.84, 8.89], [3.33, 9.19, 9.03], [0.9, 0.81, 9.42], [1.02, 5.6, 9.4], [1.1, 8.12, 9.6], [4.45, 8.04, 9.65], [-0.14, 4.51, 10.03], [3.18, 4.39, 10.26], [3.33, 6.78, 10.0], [5.24, 1.68, 10.59], [0.91, 3.37, 10.74], [-1.47, 8.53, 11.1], [3.05, 0.03, 11.28], [5.47, 5.19, 11.17], [4.16, 1.21, 11.8], [0.79, 1.09, 11.81], [0.9, 7.2, 11.88], [3.2, 2.58, 12.17], [2.92, 5.33, 12.6], [5.28, 0.72, 12.98], [5.34, 6.8, 13.01], [1.95, 6.65, 13.09], [0.66, 2.81, 13.62], [3.11, 7.8, 13.64], [-1.0, 9.21, 13.75], [5.11, 4.58, 14.1], [0.87, 6.11, 14.29], [2.85, 1.0, 14.45], [2.89, 3.5, 14.57], [-0.5, 3.43, 14.73], [-0.04, 9.77, 15.07], [3.27, 9.7, 15.23], [5.13, 2.28, 15.34], [5.29, 7.09, 15.5], [1.05, 8.62, 15.7], [0.45, 3.99, 16.04], [3.06, 5.4, 16.15], [0.61, 0.47, 16.18], [4.22, 6.55, 16.7], [0.83, 6.4, 16.78], [2.66, 2.57, 16.86], [3.26, 7.9, 17.17], [4.71, 0.67, 17.58], [5.31, 6.0, 17.89], [0.44, 2.18, 17.97], [3.76, 2.02, 18.04], [0.66, 8.11, 18.57], [4.92, 3.17, 18.6], [0.82, 4.59, 18.71], [-1.6, 9.89, 19.05], [2.68, 1.49, 19.24], [2.85, 6.3, 19.4], [2.89, 8.8, 19.52], [-0.5, 8.74, 19.68], [1.77, 5.14, 20.02], [5.09, 5.08, 20.18], [5.13, 7.58, 20.3], [0.4, 2.46, 20.46], [2.86, 4.0, 20.65], [0.45, 9.29, 20.99], [4.87, 0.78, 21.1], [0.61, 5.77, 21.13], [6.02, 1.93, 21.64], [2.63, 1.78, 21.73], [2.68, 7.85, 21.77], [5.04, 3.25, 22.14], [4.77, 6.0, 22.58], [0.36, 1.38, 22.86], [0.46, 7.5, 22.91], [3.79, 7.37, 22.95], [2.49, 3.4, 23.59], [4.9, 8.56, 23.45], [2.72, 0.08, 23.66], [0.35, 5.22, 24.05], [2.7, 6.9, 24.16], [4.64, 1.79, 24.77], [4.78, 4.18, 24.47], [1.4, 4.07, 24.74], [3.52, 0.53, 25.12], [0.17, 0.46, 25.13], [0.24, 2.97, 25.36], [0.3, 7.87, 25.27], [2.83, 9.32, 25.74], [2.49, 4.72, 25.88], [4.98, 5.96, 26.13], [2.29, 0.94, 26.18], [-0.62, 7.24, 26.55], [2.73, 7.08, 26.52], [4.99, 8.44, 27.04], [0.62, 6.82, 27.63], [6.34, 1.87, 46.76], [5.39, 2.97, 46.76], [5.39, 2.96, 43.4], [6.34, 1.86, 43.4], [6.33, 1.87, 40.02], [5.38, 2.98, 40.02], [5.39, 2.98, 36.76], [6.33, 1.87, 36.76], [6.36, 1.86, 33.37], [5.41, 2.97, 33.38], [5.47, 2.94, 30.0], [-0.29, 1.83, 29.99], [5.89, 4.35, 46.76], [4.94, 5.45, 46.76], [4.94, 5.45, 43.4], [5.89, 4.34, 43.4], [5.88, 4.35, 40.02], [4.93, 5.46, 40.02], [4.93, 5.46, 36.76], [5.88, 4.35, 36.76], [5.9, 4.34, 33.38], [4.95, 5.45, 33.38], [5.02, 5.42, 30.04], [-0.74, 4.31, 30.03], [1.57, 3.52, 46.76], [0.62, 4.63, 46.76], [0.62, 4.62, 43.4], [1.57, 3.51, 43.4], [1.56, 3.53, 40.02], [0.61, 4.63, 40.02], [0.61, 4.63, 36.76], [1.56, 3.53, 36.76], [1.58, 3.51, 33.38], [0.63, 4.62, 33.38], [0.69, 4.59, 30.07], [1.64, 3.48, 30.01], [3.96, 2.69, 46.76], [3.01, 3.8, 46.76], [3.01, 3.79, 43.4], [3.95, 2.69, 43.4], [3.95, 2.7, 40.02], [3.0, 3.8, 40.02], [3.0, 3.8, 36.76], [3.95, 2.7, 36.76], [3.97, 2.69, 33.38], [3.02, 3.79, 33.38], [3.08, 3.76, 30.01], [4.03, 2.66, 29.99], [5.44, 6.83, 46.76], [4.49, 7.94, 46.76], [4.49, 7.93, 43.4], [5.43, 6.82, 43.4], [5.43, 6.84, 40.02], [4.48, 7.94, 40.02], [4.48, 7.94, 36.76], [5.43, 6.84, 36.76], [5.45, 6.82, 33.38], [4.5, 7.93, 33.37], [4.57, 7.9, 30.04], [-1.2, 6.8, 30.07], [1.12, 6.0, 46.76], [0.17, 7.11, 46.76], [0.17, 7.1, 43.4], [1.11, 6.0, 43.4], [1.11, 6.01, 40.02], [0.16, 7.12, 40.02], [0.16, 7.11, 36.76], [1.11, 6.01, 36.76], [1.13, 6.0, 33.37], [0.18, 7.1, 33.38], [0.25, 7.07, 30.07], [1.19, 5.96, 30.16], [3.5, 5.18, 46.76], [2.55, 6.28, 46.76], [2.55, 6.28, 43.4], [3.5, 5.17, 43.4], [3.49, 5.18, 40.02], [2.54, 6.29, 40.02], [2.55, 6.29, 36.76], [3.49, 5.18, 36.76], [3.52, 5.17, 33.37], [2.57, 6.28, 33.38], [2.62, 6.24, 30.08], [3.58, 5.14, 30.02], [4.98, 9.31, 46.76], [5.85, 0.49, 46.76], [5.85, 0.48, 43.4], [4.98, 9.31, 43.4], [4.97, 9.32, 40.02], [5.84, 0.49, 40.02], [5.84, 0.49, 36.76], [4.98, 9.32, 36.76], [5.0, 9.31, 33.37], [5.86, 0.48, 33.37], [5.92, 0.45, 30.01], [-1.65, 9.28, 30.06], [0.66, 8.49, 46.76], [-0.29, 9.59, 46.76], [-0.29, 9.59, 43.4], [0.66, 8.48, 43.4], [0.65, 8.49, 40.02], [-0.3, 9.6, 40.02], [-0.29, 9.6, 36.76], [0.65, 8.49, 36.76], [0.68, 8.48, 33.38], [-0.27, 9.59, 33.38], [-0.21, 9.55, 30.04], [0.74, 8.45, 30.08], [3.05, 7.66, 46.76], [2.1, 8.76, 46.76], [2.1, 8.76, 43.4], [3.05, 7.65, 43.4], [3.04, 7.66, 40.02], [2.09, 8.77, 40.02], [2.09, 8.77, 36.76], [3.04, 7.66, 36.76], [3.06, 7.65, 33.38], [2.11, 8.76, 33.38], [2.17, 8.73, 30.03], [3.12, 7.62, 30.0], [2.02, 1.04, 46.76], [1.07, 2.14, 46.76], [1.07, 2.14, 43.4], [2.02, 1.03, 43.4], [2.01, 1.04, 40.02], [1.06, 2.15, 40.02], [1.07, 2.15, 36.76], [2.01, 1.04, 36.76], [2.04, 1.03, 33.37], [1.09, 2.14, 33.38], [1.15, 2.11, 30.0], [2.09, 1.0, 30.01], [4.41, 0.21, 46.76], [3.46, 1.32, 46.76], [3.46, 1.31, 43.4], [4.41, 0.2, 43.4], [4.4, 0.22, 40.02], [3.45, 1.32, 40.02], [3.45, 1.32, 36.76], [4.4, 0.22, 36.76], [4.42, 0.2, 33.37], [3.47, 1.31, 33.38], [3.53, 1.28, 29.99], [4.48, 0.17, 30.0]], "relaxed_positions_A": [[0.64, 1.72, 7.0], [2.99, 0.13, 7.75], [5.26, 1.49, 8.23], [1.87, 1.36, 8.12], [-1.02, 7.63, 8.6], [2.96, 2.65, 8.55], [5.48, 3.84, 8.89], [3.33, 9.19, 9.03], [0.9, 0.81, 9.42], [1.02, 5.6, 9.4], [1.1, 8.12, 9.6], [4.45, 8.04, 9.65], [-0.14, 4.51, 10.03], [3.18, 4.39, 10.26], [3.33, 6.78, 10.0], [5.24, 1.68, 10.59], [0.91, 3.37, 10.74], [-1.47, 8.53, 11.1], [3.05, 0.03, 11.28], [5.47, 5.19, 11.17], [4.16, 1.21, 11.8], [0.79, 1.09, 11.81], [0.9, 7.2, 11.88], [3.2, 2.58, 12.17], [2.92, 5.33, 12.6], [5.28, 0.72, 12.98], [5.34, 6.8, 13.01], [1.95, 6.65, 13.09], [0.66, 2.81, 13.62], [3.11, 7.8, 13.64], [-1.0, 9.21, 13.75], [5.11, 4.58, 14.1], [0.87, 6.11, 14.29], [2.85, 1.0, 14.45], [2.89, 3.5, 14.57], [-0.5, 3.43, 14.73], [-0.04, 9.77, 15.07], [3.27, 9.7, 15.23], [5.13, 2.28, 15.34], [5.29, 7.09, 15.5], [1.05, 8.62, 15.7], [0.45, 3.99, 16.04], [3.06, 5.4, 16.15], [0.61, 0.47, 16.18], [4.22, 6.55, 16.7], [0.83, 6.4, 16.78], [2.66, 2.57, 16.86], [3.26, 7.9, 17.17], [4.71, 0.67, 17.58], [5.31, 6.0, 17.89], [0.44, 2.18, 17.97], [3.76, 2.02, 18.04], [0.66, 8.11, 18.57], [4.92, 3.17, 18.6], [0.82, 4.59, 18.71], [-1.6, 9.89, 19.05], [2.68, 1.49, 19.24], [2.85, 6.3, 19.4], [2.89, 8.8, 19.52], [-0.5, 8.74, 19.68], [1.77, 5.14, 20.02], [5.09, 5.08, 20.18], [5.13, 7.58, 20.3], [0.4, 2.46, 20.46], [2.86, 4.0, 20.65], [0.45, 9.29, 20.99], [4.87, 0.78, 21.1], [0.61, 5.77, 21.13], [6.02, 1.92, 21.65], [2.63, 1.78, 21.76], [2.68, 7.84, 21.76], [5.06, 3.24, 22.15], [4.76, 5.99, 22.58], [0.36, 1.38, 22.87], [0.48, 7.5, 22.92], [3.8, 7.36, 22.95], [2.5, 3.41, 23.6], [4.91, 8.56, 23.45], [2.76, 0.08, 23.65], [0.35, 5.24, 24.06], [2.73, 6.92, 24.19], [4.64, 1.8, 24.79], [4.79, 4.19, 24.47], [1.41, 4.08, 24.75], [3.54, 0.52, 25.12], [0.19, 0.44, 25.16], [0.28, 2.96, 25.37], [0.29, 7.92, 25.27], [2.86, 9.3, 25.72], [2.5, 4.74, 25.9], [5.0, 5.98, 26.11], [2.3, 0.91, 26.18], [-0.59, 7.25, 26.56], [2.79, 7.09, 26.59], [5.02, 8.45, 27.06], [0.66, 6.8, 27.61], [6.38, 1.84, 46.59], [5.43, 2.94, 46.59], [5.43, 2.94, 43.23], [6.38, 1.83, 43.23], [6.37, 1.84, 39.85], [5.42, 2.95, 39.85], [5.43, 2.95, 36.59], [6.37, 1.84, 36.59], [6.37, 1.86, 33.34], [5.42, 2.97, 33.34], [5.47, 2.93, 30.03], [-0.29, 1.82, 30.02], [5.93, 4.32, 46.59], [4.98, 5.42, 46.59], [4.98, 5.42, 43.23], [5.93, 4.31, 43.23], [5.92, 4.33, 39.85], [4.97, 5.43, 39.85], [4.97, 5.43, 36.59], [5.92, 4.33, 36.59], [5.92, 4.35, 33.34], [4.97, 5.46, 33.34], [5.02, 5.42, 30.06], [-0.75, 4.31, 30.06], [1.61, 3.49, 46.59], [0.66, 4.6, 46.59], [0.66, 4.59, 43.23], [1.61, 3.49, 43.23], [1.6, 3.5, 39.85], [0.65, 4.6, 39.85], [0.65, 4.6, 36.59], [1.6, 3.5, 36.59], [1.6, 3.52, 33.34], [0.65, 4.63, 33.34], [0.69, 4.58, 30.09], [1.64, 3.48, 30.05], [4.0, 2.66, 46.59], [3.05, 3.77, 46.59], [3.04, 3.76, 43.23], [3.99, 2.66, 43.23], [3.98, 2.67, 39.85], [3.04, 3.78, 39.85], [3.04, 3.78, 36.59], [3.99, 2.67, 36.59], [3.98, 2.69, 33.34], [3.03, 3.8, 33.34], [3.08, 3.75, 30.04], [4.03, 2.65, 30.02], [5.48, 6.8, 46.59], [4.53, 7.91, 46.59], [4.53, 7.9, 43.23], [5.47, 6.8, 43.23], [5.46, 6.81, 39.85], [4.52, 7.91, 39.85], [4.52, 7.91, 36.59], [5.47, 6.81, 36.59], [5.47, 6.83, 33.34], [4.51, 7.94, 33.34], [4.57, 7.9, 30.04], [-1.2, 6.79, 30.07], [1.16, 5.97, 46.59], [0.21, 7.08, 46.59], [0.2, 7.07, 43.23], [1.15, 5.97, 43.23], [1.14, 5.98, 39.85], [0.2, 7.09, 39.85], [0.2, 7.09, 36.59], [1.15, 5.98, 36.59], [1.14, 6.0, 33.34], [0.2, 7.11, 33.35], [0.24, 7.06, 30.09], [1.19, 5.96, 30.17], [3.54, 5.15, 46.59], [2.59, 6.25, 46.59], [2.59, 6.25, 43.23], [3.54, 5.14, 43.23], [3.53, 5.15, 39.85], [2.58, 6.26, 39.85], [2.59, 6.26, 36.59], [3.53, 5.15, 36.59], [3.53, 5.18, 33.34], [2.58, 6.28, 33.34], [2.62, 6.23, 30.09], [3.57, 5.13, 30.04], [5.02, 9.28, 46.59], [5.89, 0.46, 46.59], [5.88, 0.45, 43.23], [5.02, 9.28, 43.23], [5.01, 9.29, 39.85], [5.88, 0.47, 39.85], [5.88, 0.46, 36.59], [5.01, 9.29, 36.59], [5.01, 9.31, 33.34], [5.87, 0.49, 33.34], [5.92, 0.45, 30.04], [-1.66, 9.27, 30.08], [0.7, 8.46, 46.59], [-0.25, 9.56, 46.59], [-0.25, 9.56, 43.23], [0.7, 8.45, 43.23], [0.69, 8.46, 39.85], [-0.26, 9.57, 39.85], [-0.25, 9.57, 36.59], [0.69, 8.46, 36.59], [0.69, 8.49, 33.34], [-0.26, 9.59, 33.34], [-0.22, 9.55, 30.07], [0.73, 8.45, 30.1], [3.09, 7.63, 46.59], [2.14, 8.74, 46.59], [2.14, 8.73, 43.23], [3.09, 7.62, 43.23], [3.08, 7.64, 39.85], [2.13, 8.74, 39.85], [2.13, 8.74, 36.59], [3.08, 7.64, 36.59], [3.08, 7.66, 33.34], [2.13, 8.76, 33.34], [2.16, 8.72, 30.05], [3.12, 7.61, 29.99], [2.06, 1.01, 46.59], [1.11, 2.11, 46.59], [1.11, 2.11, 43.23], [2.06, 1.0, 43.23], [2.05, 1.02, 39.85], [1.1, 2.12, 39.85], [1.1, 2.12, 36.59], [2.05, 1.01, 36.59], [2.05, 1.04, 33.34], [1.1, 2.14, 33.34], [1.14, 2.1, 30.03], [2.09, 1.0, 30.04], [4.45, 0.18, 46.59], [3.5, 1.29, 46.59], [3.5, 1.28, 43.23], [4.45, 0.17, 43.23], [4.44, 0.19, 39.85], [3.49, 1.29, 39.85], [3.49, 1.29, 36.59], [4.44, 0.19, 36.59], [4.44, 0.21, 33.34], [3.49, 1.32, 33.34], [3.53, 1.27, 30.03], [4.48, 0.17, 30.03]], "largest_force_eV_per_A": 0.102}, "run_times": ["structure search with the learned potential PET-MAD and D3 (240 atoms): 1,389 s on 16 vCPUs (AMD EPYC).", "r²SCAN+rVV10 potentials and edges of a bulk crystal in our DFT code, 2 runs (4 to 24 atoms): 3 to 20 s each on 16 vCPUs (AMD EPYC).", "HSE06 band edges of a bulk crystal in our DFT code (24 atoms): 9 s on 60 vCPUs (AMD EPYC).", "HSE06 band edges of a bulk crystal in our DFT code (4 atoms): 4 s on 16 vCPUs (AMD EPYC).", "r²SCAN+rVV10 relaxation of a slab in our DFT code, 3 runs (96 to 240 atoms): 92 to 878 s each on 16 vCPUs (AMD EPYC).", "r²SCAN+rVV10 single point of a slab in our DFT code, 3 runs (96 to 240 atoms): 30 to 136 s each on 16 vCPUs (AMD EPYC)."]}